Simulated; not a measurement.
{"formula": "RaTe3", "space_group": "P-42_1m", "property": "band gap", "method": {"name": "HSE06, without phonons or spin–orbit coupling, but for the values that name the coupling", "program": "dft", "known_error": "In our tests on 150 semiconductors to which it gave 1 to 4 eV, HSE06 missed the measured gap by 0.3 eV on average, and was up to about 1 eV too narrow in ionic ones."}, "notes": ["The change that spin–orbit coupling makes to the gap is from HSE06 made self-consistent with it.", "In our tests on 16 gaps under 4 eV, HSE06 with the coupling was 0.2 eV narrower than measured on average, and it can be 1 eV narrower in an ionic crystal.", "The remaining notes are on the crystal's structure and ground state.", "Nearly all the compounds of Ra from which the hull is built are copies of like elements' compounds, so a missing competing phase is likelier than usual."], "values": {"band_gap_eV": 1.6, "gap_type": "direct", "valence_top_at": "Γ", "conduction_bottom_at": "Γ", "least_direct_gap_eV": 1.6, "band_gap_with_spin_orbit_eV": 1.39, "gap_type_with_spin_orbit": "indirect, but nearly direct", "least_direct_gap_with_spin_orbit_eV": 1.41}, "structure": {"cell": {"a": 8.083, "c": 4.51}, "sites": [["Ra", "2a", 0, 0, 0], ["Te", "2c", 0, 0.5, 0.1283], ["Te", "4e", 0.1975, 0.6975, 0.4957]], "relaxed_in": "r²SCAN+rVV10", "starting_structure": "a guess, made by putting other elements into another crystal's structure, with its cell estimated from like compounds, by learned potentials and a fit to DFT's volumes"}, "ground_state": {"method": "r²SCAN+rVV10", "program": "dft", "energy_above_hull_meV_per_atom": 0, "band_gap_eV": 1.16, "band_gap_with_spin_orbit_eV": 0.99, "magnetic_order": "none"}, "run_times": {"this_property": ["HSE06 single point with band energies (8 atoms, 54 k-points, bands at 6 k-points): 41 s on 32 vCPUs (Intel Xeon).", "HSE06 single point with band energies (8 atoms, 12 k-points, bands at 2 k-points): 11 s on 16 vCPUs (Intel Xeon).", "HSE06+SOC single point with band energies (8 atoms, 12 k-points, bands at 2 k-points): 4.8 min on 32 vCPUs (Intel Xeon).", "Together these used 2.9 vCPU-hours."]}}